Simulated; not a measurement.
{"material": "P6₃/mmc Hf(0001) on P4₂/nmc HfO₂(101)", "family": "metals on semiconductors and insulators", "design": {"substrate": "HfO2 P4_2/nmc", "film": "Hf", "fit": 1}, "method": "One abrupt interface between two stoichiometric slabs in vacuum, at 0 K, with the film strained to the substrate. Indices are on the axes of each space group's standard setting. Each crystal was relaxed beforehand in r²SCAN+rVV10 in VASP. The learned potential PET-MAD ranked its faces and endings, and with D3 chose the arrangement, and but for magnetic metals and some other magnets set the film's thinning and inner displacements and each slab's far face, which DFT holds as they are. r²SCAN+rVV10 in our DFT code (PAW, 480 eV, dipole correction) relaxed up to 6 Å on each side of the interface, and the same atoms of each slab alone, for up to three pairs of endings. The values are those of the pair with the highest work of separation less the cost of its two cuts, which is the potential's less what the bare slabs gain in DFT. Band edges are those of the unstrained bulk crystals in HSE06, plus any spin–orbit shift from r²SCAN in VASP, lined up by the atoms' potentials in each slab's middle, and followed to the interface along any field there.", "check_against_measurements": {"summary": "The barriers were compared with published measurements on 249 pairs, whatever face was measured and with a pair's two barriers related by its measured gap, and were 0.45 eV off for electrons and 0.53 for holes (root mean square), with the largest misses on wide gaps. Their differences between two substrates under one metal beat predicting none, though for electrons only narrowly without the gaps of over 5 eV, but those between two metals on one substrate didn't: they were 0.44 eV off against 0.38, though 70% of those measured at 0.2 eV or more had the right sign. The works were compared with those of 62 pairs, mostly from liquid drops on ceramics or glass and then raised by 28% (the median by which the solid metals' calculated surface energies exceed their liquids' measured surface tensions), and were 0.76 J/m² too high on average, most of all on nitrides, SiC and diamond, and their differences were worse than predicting none (1.04 against 0.54 J/m²). The dipole is unchecked. Where two metals' barriers were calculated to differ by 0.65 eV or more, the measured difference was typically a third of that, so a ranking of metals is the calculation's, and may not hold in real contacts. The 25 electron barriers that were calculated at 0.6 eV or less, with 1.5 eV or more for holes, were 0.5 eV too low on average. About a fifth of the library was added after this comparison: most of its magnets, ordered alloys and semimetals, every crystal of over 24 atoms, and those with Pr, Nd or a noble gas. Eleven electron barriers with those metals, seven of them Cr's, were then 0.77 eV off, or 0.43 without Cr on BN, which was 2.2 eV too low. Three more were stopped unfinished.", "properties": {"electron barrier": {"bar": "missed, with an error in a change of substrate of 0.63 eV, against a bar of 0.40 and 1.31 for predicting no change", "least_change_taken_as_resolved": "0.65 eV"}, "hole barrier": {"bar": "missed, with an error in a change of substrate of 0.80 eV, against a bar of 0.40 and 1.71 for predicting no change", "least_change_taken_as_resolved": "0.8 eV"}}, "failed": {"a barrier's change between two metals on one substrate": "an error of 0.44 eV, against a bar of 0.40 and 0.38 for predicting no change", "work of separation": "an error in a change of 1.04 J/m², against a bar of 0.45 and 0.54 for predicting no change"}}, "known_limit": "Against measurements of liquid metals on crystals with a gap, this method's works of separation did worse than predicting no change. They are those of ideal, clean faces, and can be many times the measured ones, above all on diamond, SiC and nitrides.", "warnings": ["Nothing tests how far the two crystals would react in time, or whether this interface could be grown. Other faces, endings or oxygen contents can give very different values."], "caution": "Some of these results are doubtful; see the notes after them.", "substrate": {"formula": "HfO2", "space_group": "P4_2/nmc", "lattice_lengths_A": [3.564, 3.564, 5.152], "face": "(101)", "cells_in_the_ending": 1, "outer_planes_before_relaxing": "O₂, Hf₂ at 0.9 Å, O₂ at 1.6 Å, O₂ at 3.1 Å", "on_the_relaxed_bare_face": "each element's outermost atom lies at a depth of 0.0 Å for O and 0.8 Å for Hf", "hse06_gap_eV": 6.3, "r2scan_rvv10_gap_without_spin_orbit_coupling_eV": 5.16, "spin_orbit_coupling_included": true, "bare_ionisation_energy_eV": 8.32, "bare_electron_affinity_eV": 2.02}, "film": {"formula": "Hf", "space_group": "P6_3/mmc", "lattice_lengths_A": [3.183, 3.183, 5.022], "face": "(0001)", "cells_in_the_ending": 1, "outer_planes_before_relaxing": "Hf, Hf at 2.5 Å", "note": "The lattice lengths are the unstrained crystal's, and the bare levels the strained film's.", "bare_work_function_eV": 4.7}, "fit": "8 cells of Hf(0001) on 3 of HfO₂(101), with [11-20] along [10-1], in 67.0 Å² and 166 atoms; the film is strained by −1.6% and −3.0% in the plane and +0.9% along its normal", "values": {"electron_barrier_eV": 1.37, "hole_barrier_eV": 4.93, "work_of_separation_J_per_m2": 2.26, "shortest_distance_across_A": 2.06, "interface_dipole_eV": 1.31}, "standard_errors": {}, "definitions": {"electron_barrier_eV": "The substrate's conduction edge less the Fermi level.", "hole_barrier_eV": "The Fermi level less the substrate's valence edge.", "work_of_separation_J_per_m2": "The energy to part the interface into two relaxed slabs, with the film still strained.", "shortest_distance_across_A": "The shortest distance between an atom of the substrate and one of the film.", "interface_dipole_eV": "How far joining raises the film's levels against the substrate's, from where a common vacuum level puts them."}, "search": ["the learned potential PET-MAD, with D3's dispersion, relaxed 32 placings, and has a work of separation of 2.35 J/m² for this one", "HfO₂ ends, before relaxing and in one cell of its face, in O₂, Hf₂ at 0.9 Å, O₂ at 1.6 Å, O₂ at 3.1 Å", "Hf ends, before relaxing and in one cell of its face, in Hf, Hf at 2.5 Å"], "other_endings": [], "bonding": "shortest distance across 2.06 Å (Hf–O, the film's atom first); contacts within 1.17 times their covalent radii and 0.7 Å of both atoms' shortest: Hf–O 17.9 per nm² at 2.06–2.69 Å, Hf–Hf 3.0 per nm² at 3.06–3.12 Å", "structure": {"cell_A": [[0.0, 6.265, 0.0], [-10.693, 0.0, 0.0], [0.0, 0.0, 44.8]], "symbols": "O O Hf Hf O O O O Hf Hf O O O O Hf Hf O O O O Hf Hf O O O O Hf Hf O O O O Hf Hf O O O O Hf Hf O O O O Hf Hf O O O O Hf Hf O O O O Hf Hf O O O O Hf Hf O O O O Hf Hf O O O O Hf Hf O O O O Hf Hf O O O O Hf Hf O O O O Hf Hf O O O O Hf Hf O O O O Hf Hf O O O O Hf Hf O O O O Hf Hf O O O O Hf Hf O O Hf Hf Hf Hf Hf Hf Hf Hf Hf Hf Hf Hf Hf Hf Hf Hf Hf Hf Hf Hf Hf Hf Hf Hf Hf Hf Hf Hf Hf Hf Hf Hf Hf Hf Hf Hf Hf Hf Hf Hf", "substrate_atoms": 126, "positions_from_the_learned_potential_A": [[-5.36, 5.68, 6.68], [-7.13, 2.24, 6.89], [-7.12, 4.52, 7.61], [-5.35, 1.3, 7.52], [-5.34, 3.64, 8.2], [-7.13, 0.11, 8.44], [-5.35, 1.51, 9.59], [-7.13, 4.26, 9.85], [-7.13, 0.28, 10.49], [-5.35, 3.38, 10.44], [-5.35, 5.68, 11.07], [-7.13, 2.15, 11.34], [-5.35, 3.57, 12.53], [-7.13, 0.02, 12.81], [-7.13, 2.3, 13.4], [-5.35, 5.43, 13.4], [-5.35, 1.45, 13.99], [-7.13, 4.17, 14.28], [-5.35, 5.59, 15.46], [-7.13, 2.05, 15.74], [-7.13, 4.33, 16.33], [-5.35, 1.2, 16.33], [-5.35, 3.47, 16.92], [-7.13, 6.2, 17.21], [-5.35, 1.36, 18.39], [-7.13, 4.08, 18.67], [-7.13, 0.09, 19.26], [-5.35, 3.22, 19.26], [-5.35, 5.5, 19.86], [-7.13, 1.96, 20.14], [-5.39, 3.36, 21.34], [-7.11, 6.17, 21.74], [-7.13, 2.09, 22.16], [-5.34, 5.19, 22.25], [-5.31, 1.44, 23.01], [-7.1, 3.94, 23.12], [-5.3, 5.5, 24.36], [-7.26, 1.79, 24.81], [-7.24, 3.93, 25.16], [-5.16, 1.18, 25.17], [-5.36, 3.23, 25.53], [-6.57, 5.0, 26.83], [-1.8, 5.68, 6.68], [-3.56, 2.24, 6.89], [-3.55, 4.52, 7.61], [-1.79, 1.3, 7.52], [-1.78, 3.64, 8.2], [-3.57, 0.11, 8.44], [-1.79, 1.51, 9.59], [-3.56, 4.26, 9.85], [-3.56, 0.28, 10.49], [-1.78, 3.38, 10.44], [-1.78, 5.68, 11.07], [-3.56, 2.15, 11.34], [-1.78, 3.57, 12.53], [-3.56, 0.02, 12.81], [-3.56, 2.3, 13.4], [-1.78, 5.43, 13.4], [-1.78, 1.45, 13.99], [-3.56, 4.17, 14.28], [-1.78, 5.59, 15.46], [-3.56, 2.05, 15.74], [-3.56, 4.33, 16.33], [-1.78, 1.2, 16.33], [-1.78, 3.47, 16.92], [-3.56, 6.2, 17.21], [-1.78, 1.36, 18.39], [-3.56, 4.08, 18.67], [-3.56, 0.09, 19.26], [-1.78, 3.22, 19.26], [-1.78, 5.5, 19.86], [-3.56, 1.96, 20.14], [-1.78, 3.36, 21.38], [-3.6, 6.18, 21.67], [-3.56, 2.14, 22.16], [-1.8, 5.28, 22.11], [-1.76, 1.23, 22.85], [-3.65, 4.02, 23.02], [-1.84, 5.27, 24.23], [-3.31, 2.13, 24.71], [-3.6, 4.25, 25.12], [-1.75, 0.9, 25.07], [-1.6, 3.91, 26.38], [-3.46, 6.22, 26.18], [-8.93, 5.68, 6.68], [-10.69, 2.24, 6.89], [-10.68, 4.52, 7.61], [-8.92, 1.3, 7.52], [-8.91, 3.64, 8.2], [-0.01, 0.11, 8.44], [-8.91, 1.51, 9.59], [-10.69, 4.26, 9.85], [-10.69, 0.28, 10.49], [-8.91, 3.38, 10.44], [-8.91, 5.68, 11.07], [-10.69, 2.15, 11.34], [-8.91, 3.57, 12.53], [0.0, 0.02, 12.81], [0.0, 2.3, 13.4], [-8.91, 5.43, 13.4], [-8.91, 1.45, 13.99], [0.0, 4.17, 14.28], [-8.91, 5.59, 15.46], [0.0, 2.05, 15.74], [0.0, 4.33, 16.33], [-8.91, 1.2, 16.33], [-8.91, 3.47, 16.92], [0.0, 6.2, 17.21], [-8.91, 1.36, 18.39], [0.0, 4.08, 18.67], [0.0, 0.09, 19.26], [-8.91, 3.22, 19.26], [-8.91, 5.5, 19.86], [0.0, 1.96, 20.14], [-8.87, 3.36, 21.36], [-10.68, 6.15, 21.62], [-10.69, 2.13, 22.14], [-8.91, 5.25, 22.19], [-8.97, 1.28, 22.92], [-10.61, 4.06, 23.01], [-8.8, 5.36, 24.41], [-0.12, 2.15, 24.67], [-0.01, 4.25, 25.03], [-9.13, 1.02, 25.16], [-9.06, 3.48, 26.27], [-0.08, 6.13, 25.89], [-2.88, 4.84, 38.12], [-2.01, 3.28, 35.66], [-2.88, 4.85, 33.09], [-2.01, 3.23, 30.5], [-2.82, 4.79, 28.05], [-0.21, 3.28, 38.12], [-10.03, 1.71, 35.66], [-0.2, 3.28, 33.09], [-10.01, 1.72, 30.55], [-0.21, 3.16, 27.99], [-2.88, 1.71, 38.12], [-2.01, 0.14, 35.66], [-2.88, 1.72, 33.09], [-2.03, 0.13, 30.5], [-2.9, 1.64, 27.99], [-0.21, 0.15, 38.12], [-10.03, 4.84, 35.66], [-0.2, 0.15, 33.09], [-10.08, 4.81, 30.49], [-0.06, 0.31, 27.98], [-8.23, 4.84, 38.12], [-7.36, 3.28, 35.66], [-8.22, 4.85, 33.09], [-7.32, 3.3, 30.47], [-8.26, 4.92, 28.08], [-5.55, 3.28, 38.12], [-4.69, 1.71, 35.66], [-5.55, 3.28, 33.09], [-4.69, 1.73, 30.52], [-5.41, 3.26, 27.76], [-8.23, 1.71, 38.12], [-7.36, 0.14, 35.66], [-8.22, 1.72, 33.09], [-7.39, 0.15, 30.56], [-8.17, 1.77, 28.09], [-5.55, 0.15, 38.12], [-4.69, 4.84, 35.66], [-5.55, 0.15, 33.09], [-4.68, 4.84, 30.51], [-5.58, 0.14, 28.13]], "relaxed_positions_A": [[-5.36, 5.68, 6.68], [-7.13, 2.24, 6.89], [-7.12, 4.52, 7.61], [-5.35, 1.3, 7.52], [-5.34, 3.64, 8.2], [-7.13, 0.11, 8.44], [-5.35, 1.51, 9.59], [-7.13, 4.26, 9.85], [-7.13, 0.28, 10.49], [-5.35, 3.38, 10.44], [-5.35, 5.68, 11.07], [-7.13, 2.15, 11.34], [-5.35, 3.57, 12.53], [-7.13, 0.02, 12.81], [-7.13, 2.3, 13.4], [-5.35, 5.43, 13.4], [-5.35, 1.45, 13.99], [-7.13, 4.17, 14.28], [-5.35, 5.59, 15.46], [-7.13, 2.05, 15.74], [-7.13, 4.33, 16.33], [-5.35, 1.2, 16.33], [-5.35, 3.47, 16.92], [-7.13, 6.2, 17.21], [-5.35, 1.36, 18.39], [-7.13, 4.08, 18.67], [-7.13, 0.09, 19.26], [-5.35, 3.22, 19.26], [-5.35, 5.5, 19.86], [-7.13, 1.96, 20.14], [-5.37, 3.37, 21.29], [-7.14, 6.14, 21.65], [-7.14, 2.06, 22.21], [-5.35, 5.22, 22.2], [-5.32, 1.27, 22.8], [-7.08, 3.94, 23.03], [-5.41, 5.42, 24.36], [-7.17, 1.78, 24.52], [-7.15, 3.93, 25.06], [-5.19, 1.11, 25.15], [-5.33, 3.12, 25.55], [-6.54, 4.82, 26.82], [-1.8, 5.68, 6.68], [-3.56, 2.24, 6.89], [-3.55, 4.52, 7.61], [-1.79, 1.3, 7.52], [-1.78, 3.64, 8.2], [-3.57, 0.11, 8.44], [-1.79, 1.51, 9.59], [-3.56, 4.26, 9.85], [-3.56, 0.28, 10.49], [-1.78, 3.38, 10.44], [-1.78, 5.68, 11.07], [-3.56, 2.15, 11.34], [-1.78, 3.57, 12.53], [-3.56, 0.02, 12.81], [-3.56, 2.3, 13.4], [-1.78, 5.43, 13.4], [-1.78, 1.45, 13.99], [-3.56, 4.17, 14.28], [-1.78, 5.59, 15.46], [-3.56, 2.05, 15.74], [-3.56, 4.33, 16.33], [-1.78, 1.2, 16.33], [-1.78, 3.47, 16.92], [-3.56, 6.2, 17.21], [-1.78, 1.36, 18.39], [-3.56, 4.08, 18.67], [-3.56, 0.09, 19.26], [-1.78, 3.22, 19.26], [-1.78, 5.5, 19.86], [-3.56, 1.96, 20.14], [-1.77, 3.4, 21.37], [-3.57, 6.1, 21.6], [-3.55, 2.12, 22.2], [-1.77, 5.31, 22.2], [-1.73, 1.17, 22.7], [-3.71, 4.0, 23.02], [-1.92, 5.24, 24.33], [-3.4, 1.94, 24.45], [-3.72, 4.28, 25.08], [-1.78, 0.94, 25.24], [-0.97, 4.31, 26.8], [-3.63, 6.09, 26.25], [-8.93, 5.68, 6.68], [-10.69, 2.24, 6.89], [-10.68, 4.52, 7.61], [-8.92, 1.3, 7.52], [-8.91, 3.64, 8.2], [-0.01, 0.11, 8.44], [-8.91, 1.51, 9.59], [-10.69, 4.26, 9.85], [-10.69, 0.28, 10.49], [-8.91, 3.38, 10.44], [-8.91, 5.68, 11.07], [-10.69, 2.15, 11.34], [-8.91, 3.57, 12.53], [0.0, 0.02, 12.81], [0.0, 2.3, 13.4], [-8.91, 5.43, 13.4], [-8.91, 1.45, 13.99], [0.0, 4.17, 14.28], [-8.91, 5.59, 15.46], [0.0, 2.05, 15.74], [0.0, 4.33, 16.33], [-8.91, 1.2, 16.33], [-8.91, 3.47, 16.92], [0.0, 6.2, 17.21], [-8.91, 1.36, 18.39], [0.0, 4.08, 18.67], [0.0, 0.09, 19.26], [-8.91, 3.22, 19.26], [-8.91, 5.5, 19.86], [0.0, 1.96, 20.14], [-8.91, 3.39, 21.33], [-10.67, 6.09, 21.54], [-10.72, 2.19, 22.18], [-8.92, 5.27, 22.21], [-9.03, 1.27, 22.86], [-10.6, 4.12, 23.05], [-8.68, 5.39, 24.39], [-0.25, 2.24, 24.65], [0.19, 4.29, 25.1], [-9.08, 1.16, 25.23], [-8.91, 3.24, 25.98], [-0.0, 6.25, 25.63], [-2.74, 4.59, 38.14], [-1.87, 3.02, 35.69], [-2.74, 4.59, 33.11], [-1.89, 3.04, 30.56], [-2.72, 4.56, 28.01], [-0.07, 3.02, 38.14], [-9.89, 1.45, 35.69], [-0.06, 3.03, 33.11], [-9.91, 1.42, 30.55], [-0.11, 2.93, 28.11], [-2.74, 1.45, 38.14], [-1.87, -0.11, 35.69], [-2.74, 1.46, 33.11], [-1.86, -0.13, 30.51], [-2.78, 1.45, 28.09], [-0.07, -0.11, 38.14], [-9.89, 4.59, 35.69], [-0.06, -0.11, 33.11], [-9.91, 4.58, 30.52], [-0.05, -0.08, 27.85], [-8.09, 4.59, 38.14], [-7.22, 3.02, 35.69], [-8.08, 4.59, 33.11], [-7.2, 3.06, 30.53], [-8.13, 4.67, 28.13], [-5.41, 3.02, 38.14], [-4.55, 1.45, 35.69], [-5.41, 3.03, 33.11], [-4.57, 1.49, 30.51], [-5.41, 3.03, 27.81], [-8.09, 1.45, 38.14], [-7.22, -0.11, 35.69], [-8.08, 1.46, 33.11], [-7.2, -0.12, 30.59], [-8.09, 1.46, 28.17], [-5.41, -0.11, 38.14], [-4.55, 4.59, 35.69], [-5.41, -0.11, 33.11], [-4.55, 4.6, 30.47], [-5.46, -0.06, 28.02]], "largest_force_eV_per_A": 0.035}, "notes_on_the_results": {"warnings": ["The joined cell has rearranged, moving an atom of O in HfO₂ by 1.7 Å, and another search could end elsewhere.", "The crystals have begun to react or mix, and the values include that. These atoms have lost at least half of their shortest bonds to their own crystal, and are bonded to the other: 2 O of HfO₂ (from Hf to Hf)."]}, "run_times": ["structure search with the learned potential PET-MAD and D3 (166 atoms): 372 s on 16 vCPUs (AMD EPYC).", "r²SCAN+rVV10 potentials and edges of a bulk crystal in our DFT code (6 atoms): 4 s on 16 vCPUs (AMD EPYC).", "HSE06 band edges of a bulk crystal in our DFT code (6 atoms): 7 s on 16 vCPUs (AMD EPYC).", "r²SCAN+rVV10 relaxation of a slab in our DFT code, 4 runs (40 to 166 atoms): 41 to 3,750 s each on 16 vCPUs (AMD EPYC, Intel Xeon).", "r²SCAN+rVV10 single point of a slab in our DFT code (166 atoms): 607 s on 60 vCPUs (Intel Xeon).", "r²SCAN+rVV10 single point of a slab in our DFT code, 2 runs (40 to 126 atoms): 65 to 234 s each on 16 vCPUs (AMD EPYC, Intel Xeon)."]}